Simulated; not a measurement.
{"property": "how strain changes a point defect's energies", "host": "zinc-blende BAs", "formula": "BAs", "defect": "a vacancy of As", "symbol": "v_As", "method": "Plane-wave PAW DFT, in a supercell of 256 sites with one k-point away from Γ, Gaussian smearing of 0.01 eV and no symmetry, at 0 K and without vibrations, dispersion or spin–orbit coupling. Each charge starts from its own lowest site, structure and spin, which a search of many sites, rebonded shapes and random moves had found in r²SCAN and HSE06, without strain and with an older build. Other low shapes or spins were tried again here, and any that came lower was taken. HSE06 relaxed the atoms to 0.005 eV/Å without strain, and to 0.01 at each strain of the series. DD-r²SCAN and r²SCAN each moved the atoms again, without strain. Each method has its own lattice and elastic constants, and its cutoff's middle is 390 eV in HSE06, 450 eV in DD-r²SCAN and 450 eV in r²SCAN. DD-r²SCAN is a dielectric-dependent global hybrid on r²SCAN, whose 10.7% of exact exchange is the inverse of r²SCAN's optical permittivity. G₀W₀ gives only the slope of the host's gap, on r²SCAN's orbitals and lattice and among 6×6×6 k-points. Each relaxed cell was searched for lower electronic states, with an open shell's net spin held. A strained one starts from the unstrained structure and magnetic order, so another form may come lower under strain. Dipoles come from the stress less the perfect supercell's, averaged over the defect's own symmetry. Charged formation energies have Kumagai and Oba's correction, with r²SCAN's static permittivity and its slope in the strain. Their dipoles take the band edge's own slope, in place of the program's estimated offset.", "known_error": "Against measurements, and as a share of their mean size, HSE06 missed the volumes of 12 dopants in Si, Ge, GaAs and diamond by 20% on average, the pressure shifts of 16 levels in Si, Ge, GaAs and InP by 19%, and the traceless dipoles of 6 defects in Si and diamond by 26%, with every clear sign right. Most of those levels' shifts are largely the band's own. No other host was checked, and so no oxide or nitride.", "definitions": "Strain and stress are positive in tension. The conventional cell's a lies along x and its b in the plane of x and y, and tensors are listed as xx, yy, zz, yz, xz and xy. The elastic dipole is minus the formation energy's slope in the strain, with the atoms' chemical potentials fixed. The relaxation volume is that energy's slope in the pressure, where 1 Å³ is 6.24 meV/GPa. It's the crystal's change of volume at a fixed number of sites. An atom's listed neighbours are only its nearest, and may leave out bonds that are over about a tenth longer. So these volumes and the series leave out the new site that a vacancy's atom may take elsewhere, which its formation volume and enthalpy would include. A charged defect's values depend on where its electrons go, and have the Fermi level tied to the valence band's top unless they name the conduction band. Where a strain splits either edge, dipoles and slopes take its mean, while the series takes the highest valence state and the lowest conduction one. Under biaxial strain the crystal is a film on the named plane with a free face, and under uniaxial stress a bar along the named direction with free sides, both by linear elasticity. Slopes are for the printed orientation under each equivalent plane or direction. The series takes at each sign the one that lowers the energy most, as if the defect could turn. Each charge is oriented and turned by itself, so the difference of two charges' printed slopes needn't be a level's.", "notes": ["At the charge +1: The search met a lower arrangement of the same atoms, as another defect or with the host rebuilt, so this one is only metastable.", "At the charge 0: The search met a lower arrangement of the same atoms, as another defect or with the host rebuilt, so this one is only metastable.", "At the charge -1: The search met a lower arrangement of the same atoms, as another defect or with the host rebuilt, so this one is only metastable.", "At the charge -1: Another spin lay close in the search, so the spin is uncertain."], "host_crystal": {"space_group": "F-43m", "a_b_c_Å": {"HSE06": [4.771, 4.771, 4.771], "DD-r²SCAN": [4.773, 4.773, 4.773], "r²SCAN": [4.785, 4.785, 4.785]}, "volume_per_atom_Å3": {"HSE06": 13.58, "DD-r²SCAN": 13.6, "r²SCAN": 13.69}, "bulk_modulus_GPa": {"HSE06": 146, "DD-r²SCAN": 145, "r²SCAN": 140}, "elastic_constants_in_HSE06_GPa": {"C11": 296, "C12": 71, "C44": 160}, "band_gap_eV": {"HSE06": 1.82, "DD-r²SCAN": 1.87, "r²SCAN": 1.38}, "gap_under_pressure_meV_per_GPa": {"HSE06": -6.7, "DD-r²SCAN": -6.5, "r²SCAN": -7.0, "G₀W₀": -5.5}, "dipole_to_add_per_unit_charge_for_the_conduction_band_in_HSE06_eV": [-1.0, -1.0, -1.0, 0.0, 0.0, 0.0]}, "states": [{"charge": 1, "net_spin_μB": 0, "structure_in_HSE06": {"point_group_within_0.04_Å": "-43m", "in_words": "A site of As, which in the perfect crystal has 4 neighbours at a mean 2.07 Å, is empty, with 4 B at 2.21 Å from its middle.", "nearest_atoms_Å": ["B 1.27 -1.27 1.27", "B -1.27 1.27 1.27", "B 1.27 1.27 -1.27", "B -1.27 -1.27 -1.27"]}, "elastic_dipole_eV": {"HSE06": [-1.1, -1.1, -1.1, 0.0, 0.0, 0.0], "DD-r²SCAN": [-1.1, -1.1, -1.1, 0.0, 0.0, 0.0], "r²SCAN": [-1.0, -1.0, -1.0, 0.0, 0.0, 0.0]}, "relaxation_volume_Å3": {"HSE06": -1.2, "DD-r²SCAN": -1.3, "r²SCAN": -1.2}, "relaxation_volume_with_the_Fermi_level_at_the_conduction_band_Å3": {"HSE06": -2.3, "DD-r²SCAN": -2.3, "r²SCAN": -2.3}, "slopes_of_the_formation_energy": {"meV_per_%_of_biaxial_strain": {"(0 0 1), (0 1 0), (1 0 0)": {"HSE06": 17, "DD-r²SCAN": 18, "r²SCAN": 16}}, "meV_per_%_of_strain_under_uniaxial_stress": {"[1 1 0], [1 -1 0], [1 0 -1], [0 1 1], [0 1 -1], [1 0 1]": {"HSE06": 8, "DD-r²SCAN": 9, "r²SCAN": 8}}}}, {"charge": 0, "net_spin_μB": 1, "structure_in_HSE06": {"point_group_within_0.04_Å": "mm2", "in_words": "A site of As, which in the perfect crystal has 4 neighbours at a mean 2.07 Å, is empty, with 4 B at 2.18 Å from its middle. The largest moments, in μB, are 0.42 on B, 0.42 on B, -0.13 on B and -0.13 on B.", "nearest_atoms_Å": ["B 1.25 -1.26 1.25", "B -1.25 -1.26 -1.25", "B 1.27 1.23 -1.27", "B -1.27 1.23 1.27"]}, "elastic_dipole_eV": {"HSE06": [-1.3, -3.6, -1.3, 0.0, -3.5, 0.0], "DD-r²SCAN": [-1.1, -2.9, -1.1, 0.0, -3.4, 0.0], "r²SCAN": [-1.1, -3.0, -1.1, 0.0, -3.3, 0.0]}, "relaxation_volume_Å3": {"HSE06": -2.3, "DD-r²SCAN": -1.9, "r²SCAN": -2.0}, "slopes_of_the_formation_energy": {"meV_per_%_of_biaxial_strain": {"(0 0 1), (1 0 0)": {"HSE06": 42, "DD-r²SCAN": 35, "r²SCAN": 37}, "(0 1 0)": {"HSE06": 9, "DD-r²SCAN": 8, "r²SCAN": 9}}, "meV_per_%_of_strain_under_uniaxial_stress": {"[1 1 0], [1 -1 0], [0 1 1], [0 1 -1]": {"HSE06": 21, "DD-r²SCAN": 17, "r²SCAN": 18}, "[1 0 -1]": {"HSE06": -31, "DD-r²SCAN": -30, "r²SCAN": -29}, "[1 0 1]": {"HSE06": 40, "DD-r²SCAN": 38, "r²SCAN": 37}}}}, {"charge": -1, "net_spin_μB": 0, "structure_in_HSE06": {"point_group_within_0.04_Å": "-42m", "in_words": "A site of As, which in the perfect crystal has 4 neighbours at a mean 2.07 Å, is empty, with 4 B at 2.17 Å from its middle. The largest moments, in μB, are -0.46 on B, -0.46 on B, 0.46 on B and 0.46 on B.", "nearest_atoms_Å": ["B 1.27 -1.23 1.26", "B -1.26 -1.23 -1.27", "B 1.27 1.23 -1.27", "B -1.27 1.23 1.27"]}, "elastic_dipole_eV": {"HSE06": [-0.6, -5.3, -0.6, 0.0, 0.0, 0.0], "DD-r²SCAN": [-0.6, -4.9, -0.6, 0.0, 0.0, 0.0], "r²SCAN": [-0.8, -5.1, -0.8, 0.0, 0.0, 0.0]}, "relaxation_volume_Å3": {"HSE06": -2.4, "DD-r²SCAN": -2.3, "r²SCAN": -2.5}, "relaxation_volume_with_the_Fermi_level_at_the_conduction_band_Å3": {"HSE06": -1.3, "DD-r²SCAN": -1.2, "r²SCAN": -1.4}, "slopes_of_the_formation_energy": {"meV_per_%_of_biaxial_strain": {"(0 0 1), (1 0 0)": {"HSE06": 56, "DD-r²SCAN": 53, "r²SCAN": 55}, "(0 1 0)": {"HSE06": -12, "DD-r²SCAN": -11, "r²SCAN": -8}}, "meV_per_%_of_strain_under_uniaxial_stress": {"[1 1 0], [1 -1 0], [0 1 1], [0 1 -1]": {"HSE06": 28, "DD-r²SCAN": 26, "r²SCAN": 27}, "[1 0 -1], [1 0 1]": {"HSE06": -6, "DD-r²SCAN": -5, "r²SCAN": -4}}}}], "levels": [{"transition": "(+1/0)", "above_the_valence_band_eV": {"HSE06": 0.86, "DD-r²SCAN": 0.69, "r²SCAN": 0.5}, "growth_of_its_distance_from_the_valence_band_meV_per_GPa": {"HSE06": -7, "DD-r²SCAN": -4, "r²SCAN": -5}, "growth_of_its_distance_from_the_conduction_band_meV_per_GPa": {"HSE06": 0, "DD-r²SCAN": -3, "r²SCAN": -2}}, {"transition": "(0/-1)", "above_the_valence_band_eV": {"HSE06": 1.11, "DD-r²SCAN": 0.96, "r²SCAN": 0.77}, "growth_of_its_distance_from_the_valence_band_meV_per_GPa": {"HSE06": -1, "DD-r²SCAN": -2, "r²SCAN": -3}, "growth_of_its_distance_from_the_conduction_band_meV_per_GPa": {"HSE06": -6, "DD-r²SCAN": -4, "r²SCAN": -4}}], "agreement_of_the_methods": "Each of the defect's volumes and slopes has 3 methods. Of the 17 that aren't close to zero, they agree on every sign, and their range is a median 10% of the largest size. They agree on the order of the charges' volumes.", "series_in_HSE06": {"hydrostatic_pressure": {"volume_change_%": [-1.5, 0.0, 1.5], "pressure_GPa": [2.26, 0.0, -2.11], "band_gap_eV": [1.804, 1.819, 1.834], "charge_+1": {"change_in_formation_energy_meV": [-24, 0, 9], "the_same_at_the_conduction_band_meV": [-39, 0, 24], "mean_distance_from_an_empty_site_of_As_to_its_neighbours_Å": [2.171, 2.208, 2.243]}, "charge_0": {"change_in_formation_energy_meV": [-40, 0, 23], "mean_distance_from_an_empty_site_of_As_to_its_neighbours_Å": [2.14, 2.18, 2.218]}, "charge_-1": {"change_in_formation_energy_meV": [-41, 0, 25], "mean_distance_from_an_empty_site_of_As_to_its_neighbours_Å": [2.134, 2.17, 2.205]}, "(+1/0)_above_the_valence_band_eV": [0.843, 0.858, 0.871], "(0/-1)_above_the_valence_band_eV": [1.106, 1.108, 1.11]}, "biaxial_strain_on_(0 0 1)_unless_another_is_named": {"strain_%": [-2.0, -1.0, 0.0, 1.0, 2.0], "stress_GPa": [-7.17, -3.45, 0.0, 3.2, 6.18], "volume_change_per_unit_strain": 1.52, "band_gap_eV": [1.547, 1.685, 1.819, 1.603, 1.396], "rise_of_the_valence_top_beyond_its_mean_slope_meV": [111, 53, 0, 99, 195], "what_spin–orbit_coupling_would_add_to_that_rise_meV": [-2, -1, 0, -33, -47], "charge_+1": {"change_in_formation_energy_meV": [1, 18, 0, 99, 163], "the_same_at_the_conduction_band_meV": [-271, -116, 0, -117, -260], "mean_distance_from_an_empty_site_of_As_to_its_neighbours_Å": [2.13, 2.17, 2.208, 2.245, 2.282]}, "charge_0": {"plane": ["(0 0 1)", "(0 0 1)", null, "(0 1 0)", "(0 1 0)"], "change_in_formation_energy_meV": [-204, -69, 0, -6, -40], "mean_distance_from_an_empty_site_of_As_to_its_neighbours_Å": [2.08, 2.136, 2.18, 2.215, 2.25]}, "charge_-1": {"plane": ["(0 0 1)", "(0 0 1)", null, "(0 1 0)", "(0 1 0)"], "change_in_formation_energy_meV": [-340, -136, 0, -123, -266], "mean_distance_from_an_empty_site_of_As_to_its_neighbours_Å": [2.078, 2.129, 2.17, 2.2, 2.229]}, "(+1/0)_above_the_valence_band_eV": [0.653, 0.771, 0.858, 0.753, 0.655], "(0/-1)_above_the_valence_band_eV": [0.972, 1.041, 1.108, 0.99, 0.882]}, "uniaxial_stress_along_[1 1 0]_unless_another_is_named": {"strain_%": [-1.0, 0.0, 1.0], "stress_GPa": [-3.36, 0.0, 3.17], "volume_change_per_unit_strain": 0.75, "band_gap_eV": [1.709, 1.819, 1.705], "rise_of_the_valence_top_beyond_its_mean_slope_meV": [70, 0, 48], "what_spin–orbit_coupling_would_add_to_that_rise_meV": [-26, 0, -14], "charge_+1": {"change_in_formation_energy_meV": [53, 0, 47], "the_same_at_the_conduction_band_meV": [-58, 0, -67], "mean_distance_from_an_empty_site_of_As_to_its_neighbours_Å": [2.189, 2.208, 2.226]}, "charge_0": {"direction": ["[1 0 1]", null, "[1 0 -1]"], "change_in_formation_energy_meV": [-51, 0, -35], "mean_distance_from_an_empty_site_of_As_to_its_neighbours_Å": [2.158, 2.18, 2.193]}, "charge_-1": {"direction": ["[1 1 0]", null, "[1 0 -1]"], "change_in_formation_energy_meV": [-111, 0, -59], "mean_distance_from_an_empty_site_of_As_to_its_neighbours_Å": [2.15, 2.17, 2.184]}, "(+1/0)_above_the_valence_band_eV": [0.755, 0.858, 0.775], "(0/-1)_above_the_valence_band_eV": [1.047, 1.108, 1.084]}}, "run_times": ["r²SCAN relaxation and search for lower states of the perfect supercell, in the DFT code (256 atoms): 276 s on 16 vCPUs (AMD EPYC).", "r²SCAN relaxation, in the DFT code, 2 runs (255 atoms): 216 to 258 s each on 8 vCPUs (Intel Xeon).", "HSE06 relaxation and search for lower states of the perfect supercell, in the DFT code (256 atoms): 41 s on one H200.", "HSE06 relaxation and search for lower states, in the DFT code, 3 runs (255 atoms): 50 to 64 s each on one H100.", "HSE06 relaxations and searches for lower states under strain of the perfect supercell, in the DFT code, 3 runs (256 atoms): 79 to 138 s each on one H200.", "HSE06 relaxations and searches for lower states under strain, in the DFT code, 3 runs (255 atoms): 333 to 393 s each on one H100.", "HSE06 relaxations and searches for lower states under strain of the perfect supercell, in the DFT code, 3 runs (256 atoms): 84 to 144 s each on one H100.", "r²SCAN relaxation, in the DFT code, 2 runs (255 atoms): 158 to 488 s each on 16 vCPUs (AMD EPYC, Intel Xeon).", "HSE06 relaxation, in the DFT code, 2 runs (255 atoms): 22 s each on one H100.", "DD-r²SCAN relaxation and search for lower states of the perfect supercell, in the DFT code (256 atoms): 54 s on one H200.", "DD-r²SCAN relaxation and search for lower states, in the DFT code, 3 runs (255 atoms): 74 to 85 s each on one H100.", "r²SCAN relaxation and search for lower states, in the DFT code, 3 runs (255 atoms): 712 to 1,011 s each on 16 vCPUs (Intel Xeon)."]}